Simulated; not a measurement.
{"formula": "VPd6Ag5", "space_group": "Cmmm", "property": "magnetic ground state among collinear orders", "method": {"name": "r²SCAN", "program": "dft", "known_error": "On metals of V to Ni other than oxides and halides in our tests, it told rightly whether a magnet has a net moment or is an antiferromagnet in 82 of 96, made strong magnets' net moments 14% too large on average, and gave moments to 13 of 22 that have no magnetic order. Its competing phases and elements may have used any of our builds. Put on one zero, their energies agreed within 0.13 meV per atom in nine of ten, but about one magnetic run in fifty ended in another state."}, "notes": ["The moments are spins alone, and a site's is that within a sphere whose radius is about 0.4 of its atom's shortest bond.", "Plain r²SCAN's moments in the antiferromagnetic metals that we tested were about right where the measured ones are large, but 1 to 2 μB too high where those are about 2 μB or less. Plain r²SCAN also gives moments, small or large, to many metals that have no magnetic order."], "caution": "Some of these results are doubtful; see the notes after them.", "structure": {"cell": {"a": 4.063, "b": 12.19, "c": 7.646}, "sites": [["V", "2a", 0, 0, 0], ["Pd", "4l", 0, 0.5, 0.2334], ["Pd", "8n", 0, 0.1618, 0.2439], ["Ag", "2d", 0, 0, 0.5], ["Ag", "4i", 0, 0.3303, 0], ["Ag", "4j", 0, 0.3344, 0.5]], "relaxed_in": "r²SCAN", "starting_structure": "a guess, made by putting other elements into a known structure and scaling its cell"}, "values": {"magnetic_order": "antiferromagnetic", "kind_of_order_is_decided_in_this_method": false, "net_moment_μB_per_formula_unit": 0.0, "site_moments_μB": {"V": [1.85, -1.85]}, "list_of_orders": [{"order": "the ground state's order (spins opposed in none of the V–V pairs at 4.06 Å, all at 6.46 Å and none at 7.60 Å)", "energy_meV_per_magnetic_atom": -55}, {"order": "spins opposed in all of the V–V pairs at 4.06 Å, half at 6.46 Å and all at 7.60 Å", "energy_meV_per_magnetic_atom": -50}, {"order": "spins opposed in none of the V–V pairs at 4.06 Å, all at 6.46 Å and all at 7.60 Å", "energy_meV_per_magnetic_atom": -49}, {"order": "spins opposed in all of the V–V pairs at 4.06 Å, half at 6.46 Å and none at 7.60 Å", "energy_meV_per_magnetic_atom": -48}, {"order": "parallel spins", "energy_meV_per_magnetic_atom": 0}]}, "ground_state": {"method": "r²SCAN", "program": "dft", "energy_above_hull_meV_per_atom": 46}, "notes_on_the_results": {"notes": ["By their coarse meshes of k-points, the list's energies can be several meV off.", "The magnetic order is undecided, since the states that were compared may fill their orbitals differently. The values are for the one that ends lowest. Spins are parallel out to 4.06 Å, and opposed in all of the V–V pairs at 6.42 Å and in none at 7.65 Å. The spins form alternating (010) layers, 6.1 Å apart.", "This is the lowest state found from seven collinear starts. The list's distances and energies, per V, are from rougher runs with fewer k-points, on the structure relaxed from parallel spins. With the two compared states relaxed and with the full k-points, this state lies 54 meV per V below parallel spins. The list leaves out further states, from −45 up.", "Started afresh as the opposed orders were, parallel spins lie at −44 meV per V too, with another filling of the orbitals. So the differences from parallel spins in the list aren't couplings of the spins, and the order is in doubt."]}}